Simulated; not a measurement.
{"property": "energy of slip along a plane", "host": "GaSb", "host_structure": "zinc-blende", "slip": "slip by 1/6[1 1 -2] on (1 1 1), in the glide set, beside an intrinsic fault, as in twinning", "series": ["The slip by 1/6[1 1 -2] on (1 1 1), in the glide set, beside an intrinsic fault, as in twinning in zinc-blende crystals", "Slip in zinc-blende GaSb"], "definition": "It's the generalised stacking-fault energy: the excess over the perfect crystal, for each unit of area, as the crystal above a plane slips on that below. Its highest value is the unstable fault energy, and isn't a dislocation's Peierls barrier. On the straight path the atoms and the cell relax only along the normal. No atom relaxes along the vector, and the plane keeps its smallest cell, so a lower route may exist.", "method": "r²SCAN, with plane waves and PAW, in a leaning periodic cell of 12 atoms with no vacuum, and one slip plane in its 21 Å. The learned potential PET-MAD mapped 99 shifts, up to 0.9 Å to either side of the straight path. It found no route over 4% lower, and r²SCAN's top fell by under 2% when it was shaken and freed sideways. The plane waves faded out smoothly about a cutoff of 360 eV, with Gaussian smearing of 0.05 eV, and energies are taken to zero width. It was relaxed on 6×6×1 (generalised) k-points, and its energy is on 11×11×1 (generalised). The DFT code's search for lower electronic states ran on each final structure, and included magnetic ones. HSE06, PBEsol and LDA repeated the highest points and the end as single points on r²SCAN's structures, at 300, 300 and 300 eV. The structures were scaled by 0.997 for PBEsol and 0.986 for LDA, which brings the pure host to that functional's own volume. HSE06 took the coarser mesh, and its energies add r²SCAN's change from that to the finer one. There is no spin–orbit coupling, and no vibration or temperature. Neighbours are listed out to 3.24 Å, or to 1.22 times the nearest one's distance if that is more.", "known_errors": "The energy of slip hasn't been checked against measurements. Cells half as long again moved six curves' tops by 0.3% on average. A search on a wider grid, with about four times the points, found no lower unbroken path for any of 20 curves drawn at random.", "doubts": ["Some of these results are doubtful; see the notes after them."], "geometry_r2SCAN": {"vector_in_the_printed_cells_ang": [2.168, 1.252, 0.0], "its_length_ang": 2.504, "gap_between_the_atomic_planes_ang": 0.885}, "straight_path": {"highest_energy_mJ_per_m2": {"r2SCAN": 1136, "HSE06": 1157, "PBEsol": 1075, "LDA": 1130}, "agreement": "The methods agree on the sign. They span 82, or 7% of their mean size.", "its_share_of_the_vector": 0.5, "steepest_slope_r2SCAN_GPa": 14.77, "curve_r2SCAN": {"share_of_the_vector": [0.0, 0.1, 0.2, 0.3, 0.4, 0.5, 0.6, 0.7, 0.8, 0.9, 1.0], "energy_mJ_per_m2": [52.6, 227, 584, 893, 1075, 1136, 1080, 898, 583, 226, 48.9], "restoring_stress_GPa": [0.0, 12.61, 14.16, 10.02, 4.92, 0.1, -4.78, -10.06, -14.32, -12.64, 0.0], "expansion_along_the_normal_ang": [0.03, 0.07, 0.15, 0.25, 0.31, 0.33, 0.29, 0.22, 0.14, 0.07, 0.03], "gap_on_the_mesh_eV": [0.67, 0.35, 0.03, 0.0, 0.0, 0.0, 0.0, 0.0, 0.06, 0.4, 0.71], "shortest_distance_across_the_plane_ang": ["Sb–Ga 2.66", "Sb–Ga 2.57", "Sb–Ga 2.53", "Sb–Ga 2.52", "Sb–Ga 2.52", "Sb–Ga 2.52", "Sb–Ga 2.52", "Sb–Ga 2.52", "Sb–Ga 2.53", "Sb–Ga 2.57", "Sb–Ga 2.66"]}, "at_the_highest_point_r2SCAN": {"on_the_coarser_mesh_mJ_per_m2": 1133, "nearest_inequivalent_atoms": [{"element": "Sb", "height_ang": -4.15, "neighbours_ang": "3 Ga at 2.653, 1 Ga at 2.673", "bader_charge_e": -0.36}, {"element": "Ga", "height_ang": -3.27, "neighbours_ang": "1 Sb at 2.631, 3 Sb at 2.653", "bader_charge_e": 0.4}, {"element": "Sb", "height_ang": -0.64, "neighbours_ang": "2 Ga at 2.521, 1 Ga at 2.631", "bader_charge_e": -0.44}, {"element": "Ga", "height_ang": 0.64, "neighbours_ang": "2 Sb at 2.521, 1 Sb at 2.625", "bader_charge_e": 0.38}, {"element": "Sb", "height_ang": 3.27, "neighbours_ang": "1 Ga at 2.625, 3 Ga at 2.653", "bader_charge_e": -0.36}, {"element": "Ga", "height_ang": 4.15, "neighbours_ang": "4 Sb at 2.652", "bader_charge_e": 0.38}], "cell_ang": [[4.336, 0.0, 0.0], [2.168, 3.755, 0.0], [-1.084, 1.878, 21.571]], "atoms_ang": ["Ga 2.168 1.252 0.339", "Sb 2.168 1.252 2.993", "Ga 4.336 2.504 3.880", "Sb 4.336 2.504 6.553", "Ga 2.168 1.252 7.432", "Sb 2.168 1.252 10.063", "Ga 1.084 3.129 11.348", "Sb 1.084 3.129 13.973", "Ga 3.252 4.381 14.851", "Sb 3.252 4.381 17.500", "Ga 3.252 1.878 18.378", "Sb 3.252 1.878 21.031"]}}, "energy_at_the_straight_path's_end_mJ_per_m2": {"r2SCAN": 48.9, "HSE06": 44.1, "PBEsol": 44.4, "LDA": 45.9}, "perfect_crystal_r2SCAN": {"space_group": "F-43m (216)", "unstrained_cell_to_which_the_indices_refer": {"a_ang": 6.132, "b_ang": 6.132, "c_ang": 6.132, "alpha": 90.0, "beta": 90.0, "gamma": 90.0}, "bulk_modulus_at_fixed_shape_and_sites_GPa": 54, "unstrained_gap_eV": 0.42, "atoms": [{"element": "Ga", "neighbours_ang": "4 Sb at 2.655", "bader_charge_e": 0.38}, {"element": "Sb", "neighbours_ang": "4 Ga at 2.655", "bader_charge_e": -0.38}]}, "notes_on_the_results": {"doubts": ["In HSE06 the DFT code warned of gap_may_close. That is a numerical caution on a cell with little or no gap, and not a finding."]}, "run_times": ["r²SCAN relaxation of the perfect crystal, in the DFT code (2 atoms): 9 s on 8 vCPUs (AMD EPYC).", "a search of paths of slip on the learned potential PET-MAD (8 atoms): 24 s on 16 vCPUs (Intel Xeon).", "r²SCAN single points of the perfect crystal, in the DFT code (12 atoms): 46 s on 8 vCPUs (AMD EPYC).", "r²SCAN relaxations and single points along a slip, in the DFT code, 2 runs (12 atoms): 67 to 672 s each on 16 vCPUs (Intel Xeon 6975P-C).", "HSE06 single points on r²SCAN's structures, in the DFT code (12 atoms): 220 s on 16 vCPUs (Intel Xeon).", "PBEsol search for the perfect crystal's volume, in the DFT code (2 atoms): 5 s on 8 vCPUs (AMD EPYC).", "PBEsol single points on r²SCAN's structures, in the DFT code (12 atoms): 36 s on 16 vCPUs (AMD EPYC).", "LDA search for the perfect crystal's volume, in the DFT code (2 atoms): 4 s on 8 vCPUs (AMD EPYC).", "LDA single points on r²SCAN's structures, in the DFT code (12 atoms): 70 s on 16 vCPUs (Intel Xeon)."]}